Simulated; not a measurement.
{"formula": "FrY3F10", "space_group": "Fm-3m", "property": "lattice thermal conductivity", "of": {"temperature_K": 300}, "method": {"name": "the phonons' Boltzmann equation with three-phonon, four-phonon and isotope scattering, and wave-like tunnelling between branches, on forces from r²SCAN", "program": "The DFT code, phono3py 4.13 and FourPhonon 1.3, with our own scripts for the force constants", "known_error": "In our test of r²SCAN near 300 K on 44 crystals that are bonded in three dimensions, it lay typically 13% above single crystals' measured values and 50% above polycrystals', and one in ten was off by a factor of 2."}, "notes": ["The crystal is taken as perfectly ordered, and any mixing of its elements on one kind of site, as in a solid solution, would usually lower the conductivity, and greatly if their masses differ widely.", "The conductivity is a mean over directions, for the perfect lattice as it is at 0 K, whether or not that survives to this temperature.", "The force constants were fitted to the forces in 28 randomly displaced supercells, with Born charges found by perturbation theory with r²SCAN.", "The strongest bonds set the cubic forces' share, which says little of a loosely held atom.", "The carriers' medians are weighted by the heat that each mode carries, and that of the free path needn't be the product of the other two. These medians follow whichever modes still carry the heat, so more scattering can raise them.", "Branches are counted from the lowest at each wavevector.", "The phonons' mesh has 125 wavevectors, and a listed mode's share of the heat is that of all its equivalent wavevectors together. The modes nearest Γ also stand for the longer waves that the mesh misses, so their shares, and those of the lowest frequencies, depend on the mesh.", "Tunnelling between branches is in the conductivity, and is left out of the shares of the heat and of the medians.", "Fr is taken as one isotope, and the defects that radioactive decay leaves in a real crystal, which lower its conductivity, are left out.", "Wavevectors q are in the reciprocal axes of the conventional cell.", "The vibrations are calculated without spin–orbit coupling, which can shift them with such heavy atoms.", "The remaining notes are on the crystal's structure and ground state.", "Nearly all the compounds of Fr from which the hull is built are copies of like elements' compounds, so a missing competing phase is likelier than usual.", "The gap of a halide in r²SCAN is typically 25 to 35% too narrow, by our tests.", "With spin–orbit coupling a gap in r²SCAN is usually too narrow, so it needn't be nearer the real one than the gap without."], "structure": {"cell": {"a": 11.733}, "sites": [["Fr", "8c", 0.25, 0.25, 0.25], ["Y", "24e", 0.2598, 0, 0], ["F", "32f", 0.3924, 0.3924, 0.3924], ["F", "48h", 0, 0.1638, 0.1638]], "relaxed_in": "r²SCAN", "starting_structure": "a guess, made by putting other elements into another crystal's structure, with its cell estimated from like compounds, by learned potentials and a fit to DFT's volumes"}, "values": {"conductivity_W_per_m_K": 3.1, "isotopically_pure_conductivity_W_per_m_K": 3.1, "conductivity_in_100_nm_grains_W_per_m_K": 2.3, "frequency_below_which_heat_is_carried_in_100_nm_grains_cm-1": {"50%": 54, "90%": 201}, "percent_of_heat_by_the_lowest_three_branches_in_100_nm_grains": 55, "lattice_thermal_diffusivity_mm2_per_s": 1.2, "isochoric_heat_capacity_MJ_per_m3_K": 2.52, "heat_carriers": {"median_free_path_nm": 26, "median_speed_km_per_s": 2.1, "median_lifetime_ps": 14, "percent_of_heat_capacity_that_carries_half_the_heat": 0.71}, "frequency_below_which_heat_is_carried_cm-1": {"50%": 49, "90%": 167}, "percent_of_heat_by_frequency_cm-1": {"0 to 50": 55, "50 to 75": 15, "75 to 100": 7, "100 to 125": 7, "125 to 150": 5, "150 to 175": 3, "175 to 200": 2, "200 to 225": 2, "225 to 250": 1, "over 250": 4}, "percent_of_heat_by_branch": {"1": 26, "2": 21, "3": 19, "4": 1, "5": 0, "6": 2, "7 to 84": 31}, "modes_that_carry_the_most_heat": [{"branch": 3, "at": "q = (1/5, 1/5, 1/5)", "equivalent_wavevectors": 8, "frequency_cm-1": 49, "speed_km_per_s": 4.0, "lifetime_ps": 16, "percent_of_heat": 11.2}, {"branch": 1, "at": "q = (1/5, 1/5, 1/5)", "equivalent_wavevectors": 8, "frequency_cm-1": 27, "speed_km_per_s": 2.5, "lifetime_ps": 31, "percent_of_heat": 8.8}, {"branch": 2, "at": "q = (1/5, 1/5, 1/5)", "equivalent_wavevectors": 8, "frequency_cm-1": 27, "speed_km_per_s": 2.5, "lifetime_ps": 31, "percent_of_heat": 8.8}, {"branch": 3, "at": "q = (2/5, 0, 0)", "equivalent_wavevectors": 6, "frequency_cm-1": 54, "speed_km_per_s": 3.6, "lifetime_ps": 18, "percent_of_heat": 7.1}, {"branch": 1, "at": "q = (2/5, 2/5, 0)", "equivalent_wavevectors": 12, "frequency_cm-1": 41, "speed_km_per_s": 2.1, "lifetime_ps": 29, "percent_of_heat": 6.8}, {"branch": 2, "at": "q = (3/5, 1/5, 1/5)", "equivalent_wavevectors": 24, "frequency_cm-1": 48, "speed_km_per_s": 1.9, "lifetime_ps": 12, "percent_of_heat": 4.1}, {"branch": 1, "at": "q = (3/5, 1/5, 1/5)", "equivalent_wavevectors": 24, "frequency_cm-1": 47, "speed_km_per_s": 1.8, "lifetime_ps": 11, "percent_of_heat": 3.3}, {"branch": 2, "at": "q = (2/5, 0, 0)", "equivalent_wavevectors": 6, "frequency_cm-1": 32, "speed_km_per_s": 2.5, "lifetime_ps": 16, "percent_of_heat": 3.3}], "heat_capacity_weighted_anharmonic_linewidth_percent_of_frequency": 2.3, "cubic_forces_at_classical_thermal_displacements_percent_of_harmonic": 18, "four_phonon_percent_of_heat_carrying_phonons_scattering": 6, "tunnelling_percent_of_conductivity": 13}, "ground_state": {"method": "r²SCAN", "program": "dft", "energy_above_hull_meV_per_atom": 0, "magnetic_order": "none"}, "notes_on_the_results": {"notes": ["The conductivity would be 6% higher without four-phonon scattering, and unchanged in the relaxation-time approximation.", "Our own correction for the longest sound waves, which phono3py's mesh samples poorly, gives 17% of the conductivity.", "The grains' walls are taken to scatter every phonon. The conductivity in grains includes 0.41 W/(m K) of tunnelling, which was calculated again with the walls' scattering added to the modes' widths.", "Tunnelling isn't calculated again for the mean values without four-phonon scattering and with one isotope of each element, but is held at 0.41 W/(m K).", "By the fitted force constants, the lowest optical mode at Γ is 62 cm⁻¹, with 93% of its kinetic energy on Fr; and the lowest mode of the waves that double the cell, at L, is 54 cm⁻¹, moving the atoms mostly across the wavevector, with 68% of its kinetic energy on Fr, 18% on Y and 13% on F. A mode can be low because its atoms are heavy, so these shares needn't show which atom is held most loosely.", "A separate calculation of its harmonic spectrum, by frozen waves, found no imaginary mode at its own wavevectors."]}, "run_times": {"this_property": ["Drawing of randomly displaced supercells: 2 s on 4 vCPUs (AMD EPYC).", "r²SCAN single point, 30 runs: from 25 s (140 atoms, 1 k-point) to 4.0 min (140 atoms, 2×2×2 k-mesh) on 16 vCPUs, summing to 32 min.", "r²SCAN single point, 2 runs (84 atoms, 2 k-points): 2.2 min each on 4 vCPUs (Intel Xeon).", "r²SCAN DFPT permittivity and Born charges with their ground state (28 atoms, 3×3×3 k-mesh): 56 s on 16 vCPUs (Intel Xeon).", "phono3py and FourPhonon, phonon Boltzmann transport with three-phonon scattering and randomly sampled four-phonon processes, after a fit of force constants to given forces (28 atoms, 125 three-phonon q-points): 67 s on 16 vCPUs (Intel Xeon).", "Together these used 9.5 vCPU-hours."]}}